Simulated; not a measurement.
{"series": "Adsorption of the fluoromethanes on bare amorphous InGaZnO₄", "what_changes": "the number of F", "about": "These values are gathered from the members' own records, and the series may have further members that aren't given here. A pair of members is compared in the methods that have both. The methods disagree on it if two put it in opposite orders, each by more than any stated margin, and it's otherwise too close to tell if one is within that margin. Signs are counted likewise. A percentage is null where the mean size is within the margin. Agreement between methods doesn't show that they're right.", "quantities": [{"quantity": "adsorption energy, in eV", "methods_and_checks": ["Plane-wave PAW DFT, with one adsorbate in a periodic slab's cell. A learned potential proposed the poses, r²SCAN+rVV10 relaxed the best, and the other functionals took its lowest structure, which they relaxed again on metals and left as it was elsewhere, so another form may be lower in them. Each value is for the lowest structure found in which the adsorbate stays whole, counted from the clean slab and the free adsorbate, and is negative for binding. A member that reacted in every start, or in effect in its lowest structure, is missing. Reactions weren't searched for and no barrier was calculated, so a member with no remark on a lower product may be only metastable too. Members can also differ in their cell, as each one's coverage shows, and unlike surfaces in their slab's thickness and in how fully they're ended."], "members": [{"member": "CH4", "note": "0.9 per nm²; C partly bonded to the surface's Zn at 2.63 Å; its class is unchecked against measurements", "r²SCAN+rVV10": -0.41, "rev-vdW-DF2": -0.28, "RPBE-D3": -0.34, "HSE06-D3": -0.38, "ωB97M-V": -0.39}, {"member": "CHF3", "note": "0.9 per nm²; F partly bonded to the surface's Zn at 2.28 Å; its class is unchecked against measurements", "r²SCAN+rVV10": -0.75, "rev-vdW-DF2": -0.54, "RPBE-D3": -0.47, "HSE06-D3": -0.62, "ωB97M-V": -0.74}, {"member": "CF4", "note": "0.9 per nm²; no bond to the surface, reaching below the outermost atoms; its class is unchecked against measurements", "r²SCAN+rVV10": -0.48, "rev-vdW-DF2": -0.3, "RPBE-D3": -0.22, "HSE06-D3": -0.31, "ωB97M-V": -0.45}], "agreement": {"margin": 0.05, "all methods": {"on_each_member's_sign": {"agree": 3, "disagree": 0}, "on_each_pair's_order": {"agree": 2, "disagree": 1}}, "rev-vdW-DF2 against r²SCAN+rVV10": {"on_each_member's_sign": {"agree": 3, "disagree": 0}, "on_each_pair's_order": {"agree": 2, "disagree": 0, "too_close_to_tell": 1}, "mean_difference": 0.173, "mean_absolute_difference_as_percent_of_the_mean_size": 31.7, "mean_absolute_difference_in_changes_between_members_as_percent_of_their_mean_size": 23.5}, "RPBE-D3 against r²SCAN+rVV10": {"on_each_member's_sign": {"agree": 3, "disagree": 0}, "on_each_pair's_order": {"agree": 2, "disagree": 1}, "mean_difference": 0.203, "mean_absolute_difference_as_percent_of_the_mean_size": 37.2, "mean_absolute_difference_in_changes_between_members_as_percent_of_their_mean_size": 61.8}, "HSE06-D3 against r²SCAN+rVV10": {"on_each_member's_sign": {"agree": 3, "disagree": 0}, "on_each_pair's_order": {"agree": 2, "disagree": 1}, "mean_difference": 0.11, "mean_absolute_difference_as_percent_of_the_mean_size": 20.1, "mean_absolute_difference_in_changes_between_members_as_percent_of_their_mean_size": 41.2}, "ωB97M-V against r²SCAN+rVV10": {"on_each_member's_sign": {"agree": 3, "disagree": 0}, "on_each_pair's_order": {"agree": 3, "disagree": 0}, "mean_difference": 0.02, "mean_absolute_difference_as_percent_of_the_mean_size": 3.7, "mean_absolute_difference_in_changes_between_members_as_percent_of_their_mean_size": 5.9}}}]}